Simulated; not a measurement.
{"formula": "Fr3Rh2H9", "space_group": "P6_3/mmc", "property": "relaxed structure and formation energy", "method": {"name": "r²SCAN", "program": "dft", "known_error": "On compounds other than oxides and halides in our tests, it missed measured formation enthalpies by 0.06 eV per atom and volumes by 1.6% on average."}, "notes": ["A learned potential took the relaxation's first steps, and DFT finished it. No distortion of lower symmetry was looked for, except any that an order of spins or orbitals brings, so the crystal may be unstable against one.", "The values with spin–orbit coupling rest on a further run, with no atom moved. All the others leave it out.", "The hull is built from a list of measured and predicted phases of these elements, in the same method. Most of those were relaxed by a learned potential and then loosely by DFT, which in a few left the potential's cell as it was.", "The formation energy leaves out zero-point energy, which matters with so much hydrogen.", "A label such as Fr1 counts that element's sites, in the structure's order.", "The formation energy is relative to bcc Fr (a calculated form, as the solid has never been made), fcc Rh and H₂ molecules.", "Our list of phases has no other structure of this formula, so none was compared.", "Nearly all the compounds of Fr from which the hull is built are copies of like elements' compounds, so a missing competing phase is likelier than usual.", "Francium has no stable isotope, so this crystal is radioactive.", "The gap in r²SCAN is typically 20 to 30% too narrow, by our tests."], "structure": {"cell": {"a": 6.414, "c": 15.536}, "sites": [["Fr", "2b", 0, 0, 0.25], ["Fr", "4f", "1/3", "2/3", 0.0904], ["Rh", "4f", "1/3", "2/3", 0.6687], ["H", "6h", 0.5455, 0.091, 0.25], ["H", "12k", 0.2248, 0.4496, 0.6019]], "relaxed_in": "r²SCAN", "before_relaxation": {"source": "a guess, made by putting other elements into another crystal's structure, with its cell estimated from like compounds, by learned potentials and a fit to DFT's volumes", "space_group": "P6_3/mmc", "cell": {"a": 6.417, "c": 15.7}, "sites": [["Fr", "2b", 0, 0, 0.25], ["Fr", "4f", "1/3", "2/3", 0.0892], ["Rh", "4f", "1/3", "2/3", 0.6693], ["H", "6h", 0.5427, 0.0854, 0.25], ["H", "12k", 0.22, 0.44, 0.6045]]}}, "values": {"formation_energy_eV_per_atom": -0.317, "energy_above_hull_meV_per_atom": 0, "band_gap_eV": 2.47, "gap_is_direct": false, "least_direct_gap_eV": 2.53, "density_g_per_cm3": 5.3, "volume_Å3_per_atom": 19.77, "magnetic_order": "none", "formation_energy_with_spin_orbit_eV_per_atom": -0.319, "band_gap_with_spin_orbit_eV": 2.48, "least_direct_gap_with_spin_orbit_eV": 2.53, "dimensions_of_bonding": 3, "is_polar": false, "nearest_neighbours_Å": {"Rh–H": 1.59, "Fr–H": 3.22}, "neighbours": {"Fr1": "12 H (6 at 3.25 and 6 at 3.40 Å)", "Fr2": "12 H (3 at 3.22, 6 at 3.28 and 3 at 3.42 Å)", "Rh": "6 H (3 at 1.59 and 3 at 1.85 Å) [RhH₆ octahedron, uneven bonds, angles 78 to 100°]", "H1": "2 Rh at 1.85 Å (86° apart) and 4 Fr (2 at 3.25 and 2 at 3.42 Å)", "H2": "1 Rh at 1.59 Å and 4 Fr (1 at 3.22, 2 at 3.28 and 1 at 3.40 Å)"}, "shortest_distances_of_other_pairs_Å": {"Rh–Rh": 2.53, "Fr–Rh": 3.9}, "lowest_mixture_of_other_formulas": [{"formula": "FrRhH3", "space_group": "P6_3/mmc", "share_of_atoms": 0.536, "formation_energy_eV_per_atom": -0.248, "structure_is_by_analogy": true}, {"formula": "Fr3RhH6", "space_group": "Fm-3m", "share_of_atoms": 0.357, "formation_energy_eV_per_atom": -0.34, "structure_is_by_analogy": true}, {"formula": "H2", "share_of_atoms": 0.107}], "energy_above_that_mixture_meV_per_atom": -63}, "notes_on_the_results": {"notes": ["Through its 6 H, Rh shares a face with 1 Rh. That count leaves out Fr.", "The relaxed crystal is itself among the listed phases, one built by analogy with a form of Cs₃Rh₂H₉.", "No moments survive from a start with parallel spins.", "The band gap is indirect, from Γ to a point near k = (0.38, 0, 0). The least direct gap lies at a point near k = (0.33, 0, 0). Here k is in the reciprocal axes of the conventional cell."]}, "run_times": {"relaxation_and_ground_state": ["The learned potential PET-MAD, first guess at the structure, which DFT may not use (28 atoms): 16 s on 4 vCPUs (AMD EPYC).", "r²SCAN single point, 3 runs (28 atoms): from 34 s (18 k-points) to 2.0 min (32 k-points, spin-polarised) on 4 vCPUs (Intel Xeon), summing to 3.5 min.", "r²SCAN relaxation (28 atoms, 32 k-points, 5 steps): 47 s on 16 vCPUs (Intel Xeon).", "r²SCAN single point with band energies, 2 runs (28 atoms, 32 k-points): 21 s (bands at 23 k-points) and 26 s (bands at 41 k-points) on 16 vCPUs (Intel Xeon).", "r²SCAN+SOC single point with band energies (28 atoms, 18 k-points, bands at 11 k-points): 2.1 min on 16 vCPUs (Intel Xeon).", "Together these used 74 vCPU-minutes."]}}